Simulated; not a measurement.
{"material": "Pnma Sb₂Se₃(100) on Pbcn CaB₂O₄(001)", "family": "junctions of semiconductors and insulators", "design": {"substrate": "CaB2O4", "film": "Sb2Se3", "fit": 1}, "method": "One abrupt interface between two stoichiometric slabs in vacuum, at 0 K, with the film strained to the substrate. Indices are on the axes of each space group's standard setting. Each crystal was relaxed beforehand in r²SCAN+rVV10 in VASP. The learned potential PET-MAD ranked its faces and endings, and with D3 chose the arrangement, and but for magnetic metals and some other magnets set the film's thinning and inner displacements and each slab's far face, which DFT holds as they are. r²SCAN+rVV10 in our DFT code (PAW, 480 eV, dipole correction) relaxed up to 6 Å on each side of the interface, and the same atoms of each slab alone, for up to three pairs of endings. The values are those of the pair with the highest work of separation less the cost of its two cuts, which is the potential's less what the bare slabs gain in DFT. Band edges are those of the unstrained bulk crystals in HSE06, plus any spin–orbit shift from r²SCAN in VASP, lined up by the atoms' potentials in each slab's middle, and followed to the interface along any field there.", "check_against_measurements": {"summary": "The valence offsets were compared with published measurements on 103 pairs, whatever face was measured, and the conduction offsets on 40, many of them derived from measured gaps. They were 0.91 and 0.93 eV off (root mean square). Half of the valence offsets were within 0.38 eV, but 19 missed by over 1 eV, and the worst by 3.9 eV. Sorted afterwards, those with a face that is said to be made neutral by a partly filled plane, or with a warning of a field, did no better than predicting no change, and those with a gap of over 6 eV were about 1.2 eV off. The work and the dipole are unchecked. About a fifth of the library was added after this comparison: most of its magnets, ordered alloys and semimetals, every crystal of over 24 atoms, and those with Pr, Nd or a noble gas.", "properties": {"valence offset": {"bar": "missed, with a mean error in a change of 0.92 eV, against a bar of 0.35 and 1.76 for predicting no change", "least_change_taken_as_resolved": "0.95 eV"}, "conduction offset": {"bar": "missed, with a mean error in a change of 0.70 eV, against a bar of 0.35 and 1.42 for predicting no change", "least_change_taken_as_resolved": "0.95 eV"}}}, "warnings": ["Only those faces of CaB₂O₄ that have small cells were tried, so it may have one of lower energy.", "Nothing tests how far the two crystals would react in time, or whether this interface could be grown. Other faces, endings or oxygen contents can give very different values."], "substrate": {"formula": "CaB2O4", "space_group": "Pbcn", "lattice_lengths_A": [11.622, 4.276, 6.104], "face": "(001)", "cells_in_the_ending": 1, "outer_planes_before_relaxing": "B₂O₂, O₂ at 0.3 Å, Ca₂ at 1.0 Å, B₂O₂ at 1.6 Å", "on_the_relaxed_bare_face": "each element's outermost atom lies at a depth of 0.0 Å for B, 0.0 Å for O and 0.8 Å for Ca", "hse06_gap_eV": 7.22, "r2scan_rvv10_gap_without_spin_orbit_coupling_eV": 5.96, "spin_orbit_coupling_included": false, "bare_ionisation_energy_eV": 7.33, "bare_electron_affinity_eV": 0.11}, "film": {"formula": "Sb2Se3", "space_group": "Pnma", "lattice_lengths_A": [11.993, 3.991, 11.636], "face": "(100)", "cells_in_the_ending": 1, "outer_planes_before_relaxing": "Se, SbSe at 0.9 Å, SbSe at 2.0 Å, SbSe at 3.0 Å", "on_the_relaxed_bare_face": "each element's outermost atom lies at a depth of 0.0 Å for Se and 0.8 Å for Sb", "note": "The lattice lengths are the unstrained crystal's, and the bare levels the strained film's.", "hse06_gap_eV": 1.34, "r2scan_rvv10_gap_without_spin_orbit_coupling_eV": 1.12, "spin_orbit_coupling_included": true, "bare_ionisation_energy_eV": 5.53, "bare_electron_affinity_eV": 4.19}, "fit": "3 cells of Sb₂Se₃(100) on 3 of CaB₂O₄(001), with [010] along [1-10], in 149.1 Å² and 372 atoms; the film is strained by +4.8% and +2.1% in the plane and −2.5% along its normal", "values": {"valence_offset_eV": 1.95, "conduction_offset_eV": -3.93, "work_of_separation_J_per_m2": 0.23, "shortest_distance_across_A": 2.79, "interface_dipole_eV": 0.15, "alignment": "straddling (type I), with the lower conduction edge in Sb₂Se₃ and the higher valence edge in Sb₂Se₃"}, "standard_errors": {}, "definitions": {"valence_offset_eV": "The film's valence edge less the substrate's.", "conduction_offset_eV": "The film's conduction edge less the substrate's.", "work_of_separation_J_per_m2": "The energy to part the interface into two relaxed slabs, with the film still strained.", "shortest_distance_across_A": "The shortest distance between an atom of the substrate and one of the film.", "interface_dipole_eV": "How far joining raises the film's levels against the substrate's, from where a common vacuum level puts them."}, "search": ["the learned potential PET-MAD, with D3's dispersion, relaxed 32 placings, and has a work of separation of 0.24 J/m² for this one", "CaB₂O₄ ends, before relaxing and in one cell of its face, in B₂O₂, O₂ at 0.3 Å, Ca₂ at 1.0 Å, B₂O₂ at 1.6 Å", "Sb₂Se₃ ends, before relaxing and in one cell of its face, in Se, SbSe at 0.9 Å, SbSe at 2.0 Å, SbSe at 3.0 Å"], "other_endings": [], "bonding": "shortest distance across 2.79 Å (Sb–O, the film's atom first); contacts within 1.17 times their covalent radii and 0.7 Å of both atoms' shortest: Se–Ca 1.3 per nm² at 3.11–3.42 Å", "structure": {"cell_A": [[4.276, 11.622, 0.0], [-12.829, 0.0, 0.0], [0.0, 0.0, 56.0]], "symbols": "O O B B O O Ca Ca O O B B O O O O B B O O Ca Ca O O B B O O O O B B O O Ca Ca O O B B O O O O B B O O Ca Ca O O B B O O O O B B O O Ca Ca O O B B O O O O B B O O Ca Ca O O B B O O O O B B O O Ca Ca O O B B O O O O B B O O Ca Ca O O B B O O O O B B O O Ca Ca O O B B O O O O B B O O Ca Ca O O B B O O O O B B O O Ca Ca O O B B O O O O B B O O Ca Ca O O B B O O O O B B O O Ca Ca O O B B O O O O B B O O Ca Ca O O B B O O O O B B O O Ca Ca O O B B O O O O B B O O Ca Ca O O B B O O O O B B O O Ca Ca O O B B O O O O B B O O Ca Ca O O B B O O Se Sb Se Se Sb Sb Se Se Sb Se Se Sb Se Se Sb Sb Se Se Sb Se Se Sb Se Se Sb Sb Se Se Sb Se Se Sb Se Se Sb Sb Se Se Sb Se Se Sb Se Se Sb Sb Se Se Sb Se Se Sb Se Se Sb Sb Se Se Sb Se Se Sb Se Se Sb Sb Se Se Sb Se Se Sb Se Se Sb Sb Se Se Sb Se Se Sb Se Se Sb Sb Se Se Sb Se Se Sb Se Se Sb Sb Se Se Sb Se Se Sb Se Se Sb Sb Se Se Sb Se Se Sb Se Se Sb Sb Se Se Sb Se", "substrate_atoms": 252, "positions_from_the_learned_potential_A": [[-5.27, 4.85, 7.37], [-7.41, 0.95, 7.38], [-4.87, 3.6, 7.35], [-7.0, 2.21, 7.35], [-5.61, 2.42, 7.38], [-7.75, 3.38, 7.38], [-5.17, 0.09, 8.12], [-7.31, 5.72, 8.11], [-7.97, 8.21, 8.31], [-5.83, 9.22, 8.31], [-7.2, 9.34, 8.62], [-5.06, 8.09, 8.62], [-7.66, 10.47, 9.12], [-5.52, 6.96, 9.12], [-5.26, 1.01, 10.19], [-7.4, 4.8, 10.19], [-5.69, 2.24, 10.41], [-7.83, 3.57, 10.41], [-4.93, 3.39, 10.55], [-7.07, 2.42, 10.55], [-3.29, 11.59, 11.14], [-5.43, 5.84, 11.14], [-7.09, 9.21, 11.84], [-4.95, 8.22, 11.84], [-7.84, 8.05, 11.94], [-5.7, 9.38, 11.94], [-7.4, 6.81, 12.1], [-5.26, 10.62, 12.1], [-5.43, 4.81, 13.24], [-7.57, 1.0, 13.24], [-4.99, 3.58, 13.44], [-7.13, 2.24, 13.44], [-5.74, 2.41, 13.57], [-7.88, 3.4, 13.57], [-5.25, 0.0, 14.2], [-7.39, 5.81, 14.2], [-7.88, 8.22, 14.82], [-5.74, 9.21, 14.82], [-7.13, 9.39, 14.95], [-4.99, 8.05, 14.95], [-7.57, 10.62, 15.15], [-5.43, 6.81, 15.15], [-5.26, 1.0, 16.29], [-7.4, 4.81, 16.29], [-5.7, 2.24, 16.49], [-7.84, 3.58, 16.49], [-4.95, 3.4, 16.62], [-7.09, 2.41, 16.62], [-7.58, 0.0, 17.25], [-5.44, 5.81, 17.25], [-7.09, 9.21, 17.87], [-4.95, 8.22, 17.87], [-7.84, 8.05, 18.0], [-5.7, 9.39, 18.0], [-7.4, 6.81, 18.2], [-5.26, 10.62, 18.2], [-5.42, 4.83, 19.36], [-7.56, 1.01, 19.35], [-4.99, 3.58, 19.5], [-7.13, 2.25, 19.51], [-5.74, 2.43, 19.6], [-7.88, 3.4, 19.65], [-5.27, 0.03, 20.28], [-7.39, 5.78, 20.31], [-7.92, 8.21, 20.91], [-5.78, 9.2, 20.91], [-7.16, 9.37, 21.07], [-5.02, 8.04, 21.06], [-7.6, 10.59, 21.33], [-5.46, 6.82, 21.32], [-5.24, 1.12, 22.32], [-7.41, 4.74, 22.4], [-5.67, 2.29, 22.76], [-7.81, 3.55, 22.83], [-4.89, 3.43, 22.98], [-7.03, 2.42, 23.07], [-3.32, 11.52, 23.33], [-5.49, 5.88, 23.4], [-7.15, 9.2, 24.24], [-5.02, 8.24, 24.11], [-7.88, 8.01, 24.21], [-5.75, 9.41, 24.2], [-7.48, 6.76, 24.25], [-5.34, 10.67, 24.16], [-1.0, 4.85, 7.37], [-3.13, 0.95, 7.38], [-0.59, 3.6, 7.35], [-2.73, 2.21, 7.35], [-1.34, 2.42, 7.38], [-3.48, 3.38, 7.38], [-0.9, 0.09, 8.12], [-3.04, 5.72, 8.11], [-3.69, 8.21, 8.31], [-1.55, 9.22, 8.31], [-2.93, 9.34, 8.62], [-0.79, 8.09, 8.62], [-3.38, 10.47, 9.12], [-1.24, 6.96, 9.12], [-0.98, 1.01, 10.19], [-3.12, 4.8, 10.19], [-1.41, 2.24, 10.41], [-3.55, 3.57, 10.41], [-0.65, 3.39, 10.55], [-2.79, 2.42, 10.55], [0.99, 11.59, 11.14], [-1.15, 5.84, 11.14], [-2.81, 9.21, 11.84], [-0.67, 8.22, 11.84], [-3.56, 8.05, 11.94], [-1.42, 9.38, 11.94], [-3.13, 6.81, 12.1], [-0.99, 10.62, 12.1], [-1.15, 4.81, 13.24], [-3.29, 1.0, 13.24], [-0.72, 3.58, 13.44], [-2.85, 2.24, 13.44], [-1.47, 2.41, 13.57], [-3.61, 3.4, 13.57], [-0.98, 0.0, 14.2], [-3.11, 5.81, 14.2], [-3.61, 8.22, 14.82], [-1.47, 9.21, 14.82], [-2.85, 9.39, 14.95], [-0.72, 8.05, 14.95], [-3.29, 10.62, 15.15], [-1.15, 6.81, 15.15], [-0.99, 1.0, 16.29], [-3.13, 4.81, 16.29], [-1.42, 2.24, 16.49], [-3.56, 3.58, 16.49], [-0.67, 3.4, 16.62], [-2.81, 2.41, 16.62], [-3.3, 0.0, 17.25], [-1.16, 5.81, 17.25], [-2.81, 9.21, 17.87], [-0.67, 8.22, 17.87], [-3.56, 8.05, 18.0], [-1.42, 9.39, 18.0], [-3.13, 6.81, 18.2], [-0.99, 10.62, 18.2], [-1.14, 4.8, 19.34], [-3.29, 1.01, 19.33], [-0.71, 3.56, 19.53], [-2.85, 2.24, 19.5], [-1.47, 2.41, 19.65], [-3.6, 3.4, 19.59], [-0.99, 0.02, 20.31], [-3.13, 5.79, 20.27], [-3.65, 8.22, 20.89], [-1.51, 9.2, 20.85], [-2.89, 9.38, 21.02], [-0.74, 8.05, 20.98], [-3.32, 10.61, 21.24], [-1.15, 6.81, 21.19], [-0.89, 1.06, 22.39], [-3.06, 4.7, 22.28], [-1.38, 2.24, 22.74], [-3.52, 3.53, 22.68], [-0.63, 3.39, 23.02], [-2.77, 2.38, 22.86], [0.91, 11.57, 23.3], [-1.27, 5.84, 23.27], [-2.86, 9.14, 23.82], [-0.7, 8.18, 23.76], [-3.64, 8.0, 24.02], [-1.47, 9.34, 23.85], [-3.26, 6.74, 24.04], [-1.07, 10.59, 23.89], [-9.55, 4.85, 7.37], [-11.69, 0.95, 7.38], [-9.14, 3.6, 7.35], [-11.28, 2.21, 7.35], [-9.89, 2.42, 7.38], [0.8, 3.38, 7.38], [-9.45, 0.09, 8.12], [1.24, 5.72, 8.11], [0.58, 8.21, 8.31], [2.72, 9.22, 8.31], [1.35, 9.34, 8.62], [-9.34, 8.09, 8.62], [0.89, 10.47, 9.12], [-9.79, 6.96, 9.12], [-9.53, 1.01, 10.19], [1.16, 4.8, 10.19], [-9.96, 2.24, 10.41], [0.73, 3.57, 10.41], [-9.21, 3.39, 10.55], [-11.35, 2.42, 10.55], [-7.57, 11.59, 11.14], [-9.7, 5.84, 11.14], [1.47, 9.21, 11.84], [-9.22, 8.22, 11.84], [0.71, 8.05, 11.94], [2.85, 9.38, 11.94], [1.15, 6.81, 12.1], [3.29, 10.62, 12.1], [-9.7, 4.81, 13.24], [-11.84, 1.0, 13.24], [-9.27, 3.58, 13.44], [-11.41, 2.24, 13.44], [-10.02, 2.41, 13.57], [0.67, 3.4, 13.57], [-9.53, 0.0, 14.2], [1.16, 5.81, 14.2], [0.67, 8.22, 14.82], [2.81, 9.21, 14.82], [1.42, 9.39, 14.95], [-9.27, 8.05, 14.95], [0.99, 10.62, 15.15], [-9.7, 6.81, 15.15], [-9.54, 1.0, 16.29], [1.15, 4.81, 16.29], [-9.98, 2.24, 16.49], [0.72, 3.58, 16.49], [-9.22, 3.4, 16.62], [-11.36, 2.41, 16.62], [-11.85, 0.0, 17.25], [-9.72, 5.81, 17.25], [1.47, 9.21, 17.87], [-9.22, 8.22, 17.87], [0.72, 8.05, 18.0], [2.85, 9.39, 18.0], [1.15, 6.81, 18.2], [3.29, 10.62, 18.2], [-9.7, 4.82, 19.36], [-11.83, 0.98, 19.37], [-9.27, 3.58, 19.53], [-11.4, 2.23, 19.54], [-10.02, 2.42, 19.64], [0.67, 3.38, 19.66], [-9.53, 0.03, 20.31], [1.13, 5.78, 20.3], [0.64, 8.25, 20.85], [2.78, 9.21, 20.87], [1.4, 9.4, 21.0], [-9.3, 8.05, 21.03], [0.98, 10.65, 21.19], [-9.74, 6.82, 21.27], [-9.51, 1.11, 22.38], [1.21, 4.71, 22.4], [-9.94, 2.27, 22.86], [0.75, 3.54, 22.82], [-9.18, 3.4, 23.14], [-11.32, 2.41, 23.15], [-7.58, 11.53, 23.37], [-9.67, 5.86, 23.31], [1.46, 9.15, 23.58], [-9.27, 8.21, 24.02], [0.69, 8.02, 23.88], [2.8, 9.37, 23.95], [1.15, 6.82, 24.2], [3.17, 10.61, 24.2], [-7.22, 5.5, 48.65], [-6.31, 2.98, 47.86], [-10.83, 4.55, 47.88], [-2.24, 8.09, 46.86], [-8.98, 6.07, 46.68], [-0.73, 5.42, 45.83], [-7.17, 3.3, 45.47], [1.31, 6.87, 44.78], [-3.25, 8.43, 44.51], [-2.24, 5.9, 43.74], [-8.66, 5.9, 42.78], [-11.08, 4.57, 42.03], [-6.53, 3.0, 41.8], [0.65, 7.16, 41.01], [-7.07, 5.41, 40.7], [-2.37, 5.99, 39.96], [-10.12, 4.23, 39.65], [-2.93, 8.39, 38.87], [1.61, 6.8, 38.64], [-0.8, 5.5, 37.88], [-7.21, 5.49, 36.93], [-6.23, 2.92, 36.19], [-10.76, 4.52, 35.95], [-2.27, 8.11, 35.17], [-8.79, 5.99, 34.85], [-0.66, 5.41, 34.11], [-7.18, 3.29, 33.81], [1.32, 6.88, 33.02], [-3.23, 8.47, 32.79], [-2.24, 5.9, 32.04], [-8.69, 5.76, 31.04], [-11.08, 4.49, 30.35], [-6.47, 2.94, 30.01], [0.74, 7.08, 29.35], [-7.16, 5.33, 28.95], [-2.61, 5.97, 28.25], [-10.16, 4.08, 27.95], [-2.98, 8.36, 27.11], [1.46, 6.9, 26.82], [-0.78, 5.47, 26.31], [-8.65, 1.63, 48.65], [-3.46, 10.73, 47.86], [-12.25, 0.68, 47.88], [-3.66, 4.21, 46.86], [-10.41, 2.2, 46.68], [-2.15, 1.55, 45.83], [-4.32, 11.05, 45.47], [-0.12, 3.0, 44.78], [-4.68, 4.56, 44.51], [-3.67, 2.03, 43.74], [-10.08, 2.03, 42.78], [-12.5, 0.7, 42.03], [-3.67, 10.75, 41.8], [-0.77, 3.28, 41.01], [-8.5, 1.53, 40.7], [-3.79, 2.12, 39.96], [-11.55, 0.36, 39.65], [-4.35, 4.52, 38.87], [0.19, 2.93, 38.64], [-2.22, 1.62, 37.88], [-8.63, 1.62, 36.93], [-3.38, 10.67, 36.19], [-12.18, 0.65, 35.95], [-3.7, 4.24, 35.17], [-10.21, 2.12, 34.85], [-2.09, 1.53, 34.11], [-4.33, 11.03, 33.81], [-0.1, 3.0, 33.02], [-4.66, 4.59, 32.79], [-3.67, 2.03, 32.04], [-10.03, 1.99, 31.14], [-12.57, 0.56, 30.33], [-3.73, 10.72, 30.06], [-0.81, 3.18, 29.33], [-8.6, 1.53, 29.02], [-4.02, 2.07, 28.13], [-11.46, 0.33, 27.98], [-4.34, 4.45, 26.89], [0.28, 2.9, 27.05], [-2.3, 1.44, 26.14], [-5.8, 9.37, 48.65], [-4.89, 6.86, 47.86], [-9.4, 8.43, 47.88], [-5.09, 0.34, 46.86], [-7.55, 9.95, 46.68], [0.7, 9.3, 45.83], [-5.74, 7.17, 45.47], [2.73, 10.74, 44.78], [-6.1, 0.68, 44.51], [-0.82, 9.78, 43.74], [-7.23, 9.78, 42.78], [-9.65, 8.45, 42.03], [-5.1, 6.88, 41.8], [2.08, 11.03, 41.01], [-5.65, 9.28, 40.7], [-0.94, 9.86, 39.96], [-8.69, 8.11, 39.65], [-5.78, 0.64, 38.87], [3.04, 10.67, 38.64], [0.63, 9.37, 37.88], [-5.78, 9.37, 36.93], [-4.8, 6.8, 36.19], [-9.33, 8.39, 35.95], [-5.12, 0.36, 35.17], [-7.36, 9.86, 34.85], [0.76, 9.28, 34.11], [-5.76, 7.16, 33.81], [2.75, 10.75, 33.02], [-6.08, 0.72, 32.79], [-0.82, 9.78, 32.04], [-7.21, 9.74, 31.11], [-9.75, 8.34, 30.26], [-5.19, 6.77, 30.01], [2.16, 10.99, 29.41], [-5.91, 9.18, 28.94], [-1.45, 9.99, 28.53], [-8.53, 8.01, 27.99], [-5.92, 0.55, 26.99], [2.93, 10.67, 26.92], [0.59, 9.38, 26.53]], "relaxed_positions_A": [[-5.27, 4.85, 7.37], [-7.41, 0.95, 7.38], [-4.87, 3.6, 7.35], [-7.0, 2.21, 7.35], [-5.61, 2.42, 7.38], [-7.75, 3.38, 7.38], [-5.17, 0.09, 8.12], [-7.31, 5.72, 8.11], [-7.97, 8.21, 8.31], [-5.83, 9.22, 8.31], [-7.2, 9.34, 8.62], [-5.06, 8.09, 8.62], [-7.66, 10.47, 9.12], [-5.52, 6.96, 9.12], [-5.26, 1.01, 10.19], [-7.4, 4.8, 10.19], [-5.69, 2.24, 10.41], [-7.83, 3.57, 10.41], [-4.93, 3.39, 10.55], [-7.07, 2.42, 10.55], [-3.29, 11.59, 11.14], [-5.43, 5.84, 11.14], [-7.09, 9.21, 11.84], [-4.95, 8.22, 11.84], [-7.84, 8.05, 11.94], [-5.7, 9.38, 11.94], [-7.4, 6.81, 12.1], [-5.26, 10.62, 12.1], [-5.43, 4.81, 13.24], [-7.57, 1.0, 13.24], [-4.99, 3.58, 13.44], [-7.13, 2.24, 13.44], [-5.74, 2.41, 13.57], [-7.88, 3.4, 13.57], [-5.25, 0.0, 14.2], [-7.39, 5.81, 14.2], [-7.88, 8.22, 14.82], [-5.74, 9.21, 14.82], [-7.13, 9.39, 14.95], [-4.99, 8.05, 14.95], [-7.57, 10.62, 15.15], [-5.43, 6.81, 15.15], [-5.26, 1.0, 16.29], [-7.4, 4.81, 16.29], [-5.7, 2.24, 16.49], [-7.84, 3.58, 16.49], [-4.95, 3.4, 16.62], [-7.09, 2.41, 16.62], [-7.58, 0.0, 17.25], [-5.44, 5.81, 17.25], [-7.09, 9.21, 17.87], [-4.95, 8.22, 17.87], [-7.84, 8.05, 18.0], [-5.7, 9.39, 18.0], [-7.4, 6.81, 18.2], [-5.26, 10.62, 18.2], [-5.43, 4.83, 19.35], [-7.57, 1.01, 19.34], [-5.0, 3.58, 19.5], [-7.14, 2.25, 19.51], [-5.75, 2.43, 19.6], [-7.89, 3.4, 19.64], [-5.27, 0.03, 20.28], [-7.39, 5.78, 20.31], [-7.92, 8.21, 20.9], [-5.78, 9.2, 20.9], [-7.16, 9.37, 21.06], [-5.03, 8.04, 21.05], [-7.6, 10.59, 21.32], [-5.47, 6.82, 21.32], [-5.22, 1.14, 22.3], [-7.39, 4.72, 22.39], [-5.65, 2.3, 22.77], [-7.8, 3.55, 22.84], [-4.88, 3.43, 23.0], [-7.02, 2.42, 23.09], [-3.33, 11.52, 23.33], [-5.49, 5.89, 23.41], [-7.16, 9.21, 24.21], [-5.03, 8.24, 24.11], [-7.89, 8.02, 24.19], [-5.76, 9.42, 24.19], [-7.48, 6.76, 24.25], [-5.35, 10.67, 24.18], [-1.0, 4.85, 7.37], [-3.13, 0.95, 7.38], [-0.59, 3.6, 7.35], [-2.73, 2.21, 7.35], [-1.34, 2.42, 7.38], [-3.48, 3.38, 7.38], [-0.9, 0.09, 8.12], [-3.04, 5.72, 8.11], [-3.69, 8.21, 8.31], [-1.55, 9.22, 8.31], [-2.93, 9.34, 8.62], [-0.79, 8.09, 8.62], [-3.38, 10.47, 9.12], [-1.24, 6.96, 9.12], [-0.98, 1.01, 10.19], [-3.12, 4.8, 10.19], [-1.41, 2.24, 10.41], [-3.55, 3.57, 10.41], [-0.65, 3.39, 10.55], [-2.79, 2.42, 10.55], [0.99, 11.59, 11.14], [-1.15, 5.84, 11.14], [-2.81, 9.21, 11.84], [-0.67, 8.22, 11.84], [-3.56, 8.05, 11.94], [-1.42, 9.38, 11.94], [-3.13, 6.81, 12.1], [-0.99, 10.62, 12.1], [-1.15, 4.81, 13.24], [-3.29, 1.0, 13.24], [-0.72, 3.58, 13.44], [-2.85, 2.24, 13.44], [-1.47, 2.41, 13.57], [-3.61, 3.4, 13.57], [-0.98, 0.0, 14.2], [-3.11, 5.81, 14.2], [-3.61, 8.22, 14.82], [-1.47, 9.21, 14.82], [-2.85, 9.39, 14.95], [-0.72, 8.05, 14.95], [-3.29, 10.62, 15.15], [-1.15, 6.81, 15.15], [-0.99, 1.0, 16.29], [-3.13, 4.81, 16.29], [-1.42, 2.24, 16.49], [-3.56, 3.58, 16.49], [-0.67, 3.4, 16.62], [-2.81, 2.41, 16.62], [-3.3, 0.0, 17.25], [-1.16, 5.81, 17.25], [-2.81, 9.21, 17.87], [-0.67, 8.22, 17.87], [-3.56, 8.05, 18.0], [-1.42, 9.39, 18.0], [-3.13, 6.81, 18.2], [-0.99, 10.62, 18.2], [-1.15, 4.8, 19.33], [-3.3, 1.01, 19.32], [-0.72, 3.56, 19.52], [-2.87, 2.24, 19.5], [-1.48, 2.41, 19.64], [-3.61, 3.41, 19.59], [-0.99, 0.02, 20.3], [-3.12, 5.79, 20.28], [-3.65, 8.22, 20.87], [-1.51, 9.2, 20.85], [-2.89, 9.38, 21.01], [-0.74, 8.05, 20.98], [-3.32, 10.61, 21.24], [-1.15, 6.8, 21.19], [-0.88, 1.08, 22.37], [-3.04, 4.69, 22.28], [-1.37, 2.25, 22.74], [-3.51, 3.53, 22.69], [-0.62, 3.4, 23.04], [-2.76, 2.37, 22.87], [0.91, 11.57, 23.29], [-1.27, 5.86, 23.29], [-2.87, 9.15, 23.83], [-0.71, 8.19, 23.73], [-3.64, 8.01, 24.02], [-1.48, 9.36, 23.84], [-3.26, 6.75, 24.03], [-1.08, 10.61, 23.88], [-9.55, 4.85, 7.37], [-11.69, 0.95, 7.38], [-9.14, 3.6, 7.35], [-11.28, 2.21, 7.35], [-9.89, 2.42, 7.38], [0.8, 3.38, 7.38], [-9.45, 0.09, 8.12], [1.24, 5.72, 8.11], [0.58, 8.21, 8.31], [2.72, 9.22, 8.31], [1.35, 9.34, 8.62], [-9.34, 8.09, 8.62], [0.89, 10.47, 9.12], [-9.79, 6.96, 9.12], [-9.53, 1.01, 10.19], [1.16, 4.8, 10.19], [-9.96, 2.24, 10.41], [0.73, 3.57, 10.41], [-9.21, 3.39, 10.55], [-11.35, 2.42, 10.55], [-7.57, 11.59, 11.14], [-9.7, 5.84, 11.14], [1.47, 9.21, 11.84], [-9.22, 8.22, 11.84], [0.71, 8.05, 11.94], [2.85, 9.38, 11.94], [1.15, 6.81, 12.1], [3.29, 10.62, 12.1], [-9.7, 4.81, 13.24], [-11.84, 1.0, 13.24], [-9.27, 3.58, 13.44], [-11.41, 2.24, 13.44], [-10.02, 2.41, 13.57], [0.67, 3.4, 13.57], [-9.53, 0.0, 14.2], [1.16, 5.81, 14.2], [0.67, 8.22, 14.82], [2.81, 9.21, 14.82], [1.42, 9.39, 14.95], [-9.27, 8.05, 14.95], [0.99, 10.62, 15.15], [-9.7, 6.81, 15.15], [-9.54, 1.0, 16.29], [1.15, 4.81, 16.29], [-9.98, 2.24, 16.49], [0.72, 3.58, 16.49], [-9.22, 3.4, 16.62], [-11.36, 2.41, 16.62], [-11.85, 0.0, 17.25], [-9.72, 5.81, 17.25], [1.47, 9.21, 17.87], [-9.22, 8.22, 17.87], [0.72, 8.05, 18.0], [2.85, 9.39, 18.0], [1.15, 6.81, 18.2], [3.29, 10.62, 18.2], [-9.71, 4.81, 19.35], [-11.84, 0.98, 19.36], [-9.28, 3.58, 19.53], [-11.41, 2.23, 19.53], [-10.03, 2.41, 19.63], [0.66, 3.38, 19.65], [-9.54, 0.03, 20.3], [1.13, 5.78, 20.3], [0.63, 8.25, 20.84], [2.78, 9.21, 20.86], [1.39, 9.4, 21.0], [-9.3, 8.05, 21.03], [0.98, 10.65, 21.18], [-9.74, 6.82, 21.27], [-9.49, 1.12, 22.37], [1.24, 4.68, 22.38], [-9.93, 2.27, 22.86], [0.77, 3.53, 22.83], [-9.17, 3.4, 23.16], [-11.31, 2.4, 23.16], [-7.59, 11.53, 23.37], [-9.69, 5.87, 23.31], [1.45, 9.15, 23.56], [-9.28, 8.21, 24.0], [0.68, 8.02, 23.84], [2.79, 9.37, 23.92], [1.13, 6.81, 24.13], [3.17, 10.62, 24.15], [-7.22, 5.47, 48.63], [-6.31, 2.95, 47.84], [-10.82, 4.52, 47.86], [-2.23, 8.06, 46.84], [-8.97, 6.04, 46.66], [-0.72, 5.39, 45.82], [-7.16, 3.27, 45.46], [1.31, 6.84, 44.76], [-3.25, 8.4, 44.5], [-2.24, 5.87, 43.72], [-8.65, 5.87, 42.76], [-11.07, 4.54, 42.01], [-6.52, 2.97, 41.79], [0.66, 7.13, 41.0], [-7.07, 5.38, 40.69], [-2.36, 5.96, 39.95], [-10.12, 4.2, 39.63], [-2.92, 8.36, 38.85], [1.62, 6.77, 38.62], [-0.79, 5.47, 37.87], [-7.2, 5.46, 36.91], [-6.22, 2.89, 36.17], [-10.75, 4.49, 35.94], [-2.26, 8.08, 35.15], [-8.78, 5.96, 34.83], [-0.66, 5.38, 34.1], [-7.18, 3.26, 33.79], [1.33, 6.85, 33.01], [-3.22, 8.44, 32.77], [-2.24, 5.87, 32.03], [-8.66, 5.76, 31.06], [-11.08, 4.48, 30.37], [-6.49, 2.93, 30.01], [0.72, 7.09, 29.41], [-7.16, 5.34, 28.95], [-2.64, 5.97, 28.27], [-10.18, 4.09, 27.96], [-2.98, 8.35, 27.12], [1.43, 6.89, 26.91], [-0.8, 5.45, 26.33], [-8.64, 1.6, 48.63], [-3.46, 10.7, 47.84], [-12.25, 0.65, 47.86], [-3.66, 4.18, 46.84], [-10.4, 2.17, 46.66], [-2.15, 1.52, 45.82], [-4.31, 11.02, 45.46], [-0.11, 2.97, 44.76], [-4.67, 4.53, 44.5], [-3.66, 2.0, 43.72], [-10.08, 2.0, 42.76], [-12.5, 0.67, 42.01], [-3.67, 10.72, 41.79], [-0.77, 3.25, 41.0], [-8.49, 1.5, 40.69], [-3.79, 2.09, 39.95], [-11.54, 0.33, 39.63], [-4.35, 4.49, 38.85], [0.19, 2.9, 38.62], [-2.22, 1.59, 37.87], [-8.63, 1.59, 36.91], [-3.37, 10.64, 36.17], [-12.18, 0.62, 35.94], [-3.69, 4.21, 35.15], [-10.21, 2.09, 34.83], [-2.08, 1.5, 34.1], [-4.32, 11.0, 33.79], [-0.1, 2.97, 33.01], [-4.65, 4.56, 32.77], [-3.66, 2.0, 32.03], [-10.02, 1.98, 31.14], [-12.55, 0.58, 30.36], [-3.75, 10.69, 30.05], [-0.78, 3.18, 29.36], [-8.58, 1.5, 29.01], [-4.02, 2.1, 28.15], [-11.5, 0.3, 27.99], [-4.35, 4.46, 26.89], [0.26, 2.9, 27.06], [-2.31, 1.45, 26.17], [-5.79, 9.34, 48.63], [-4.88, 6.83, 47.84], [-9.4, 8.4, 47.86], [-5.08, 0.31, 46.84], [-7.55, 9.92, 46.66], [0.7, 9.27, 45.82], [-5.74, 7.14, 45.46], [2.74, 10.71, 44.76], [-6.1, 0.65, 44.5], [-0.81, 9.75, 43.72], [-7.23, 9.75, 42.76], [-9.65, 8.42, 42.01], [-5.09, 6.85, 41.79], [2.08, 11.0, 41.0], [-5.64, 9.25, 40.69], [-0.94, 9.83, 39.95], [-8.69, 8.08, 39.63], [-5.77, 0.61, 38.85], [3.04, 10.64, 38.62], [0.63, 9.34, 37.87], [-5.78, 9.34, 36.91], [-4.8, 6.77, 36.17], [-9.33, 8.36, 35.94], [-5.12, 0.33, 35.15], [-7.36, 9.83, 34.83], [0.77, 9.25, 34.1], [-5.75, 7.13, 33.79], [2.75, 10.72, 33.01], [-6.08, 0.69, 32.77], [-0.81, 9.75, 32.03], [-7.19, 9.71, 31.12], [-9.71, 8.34, 30.3], [-5.18, 6.76, 30.0], [2.14, 11.0, 29.46], [-5.88, 9.2, 28.94], [-1.37, 9.96, 28.5], [-8.56, 8.01, 28.01], [-5.91, 0.56, 27.03], [2.9, 10.68, 26.98], [0.54, 9.38, 26.51]], "largest_force_eV_per_A": 0.064}, "run_times": ["structure search with the learned potential PET-MAD and D3 (372 atoms): 1,438 s on 16 vCPUs (Intel Xeon).", "r²SCAN+rVV10 potentials and edges of a bulk crystal in our DFT code, 2 runs (20 to 28 atoms): 9 to 27 s each on 16 vCPUs (AMD EPYC).", "HSE06 band edges of a bulk crystal in our DFT code (28 atoms): 10 s on 60 vCPUs (AMD EPYC).", "HSE06 band edges of a bulk crystal in our DFT code (20 atoms): 43 s on 16 vCPUs (AMD EPYC).", "r²SCAN+rVV10 relaxation of a slab in our DFT code, 3 runs (120 to 372 atoms): 187 to 1,236 s each on 16 vCPUs (Intel Xeon).", "r²SCAN+rVV10 single point of a slab in our DFT code, 3 runs (120 to 372 atoms): 87 to 576 s each on 16 vCPUs (Intel Xeon)."]}